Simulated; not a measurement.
{"material": "P-3m1 SrMg₂N₂(10-11) on P-42₁m AgYTe₂(001)", "family": "junctions of semiconductors and insulators", "design": {"substrate": "AgYTe2", "film": "SrMg2N2", "fit": 1}, "method": "One abrupt interface between two stoichiometric slabs in vacuum, at 0 K, with the film strained to the substrate. Indices are on the axes of each space group's standard setting. Each crystal was relaxed beforehand in r²SCAN+rVV10 in VASP. The learned potential PET-MAD ranked its faces and endings, and with D3 chose the arrangement, and but for magnetic metals and some other magnets set the film's thinning and inner displacements and each slab's far face, which DFT holds as they are. r²SCAN+rVV10 in our DFT code (PAW, 480 eV, dipole correction) relaxed up to 6 Å on each side of the interface, and the same atoms of each slab alone, for up to three pairs of endings. The values are those of the pair with the highest work of separation less the cost of its two cuts, which is the potential's less what the bare slabs gain in DFT. Band edges are those of the unstrained bulk crystals in HSE06, plus any spin–orbit shift from r²SCAN in VASP, lined up by the atoms' potentials in each slab's middle, and followed to the interface along any field there.", "check_against_measurements": {"summary": "The valence offsets were compared with published measurements on 103 pairs, whatever face was measured, and the conduction offsets on 40, many of them derived from measured gaps. They were 0.91 and 0.93 eV off (root mean square). Half of the valence offsets were within 0.38 eV, but 19 missed by over 1 eV, and the worst by 3.9 eV. Sorted afterwards, those with a face that is said to be made neutral by a partly filled plane, or with a warning of a field, did no better than predicting no change, and those with a gap of over 6 eV were about 1.2 eV off. The work and the dipole are unchecked. About a fifth of the library was added after this comparison: most of its magnets, ordered alloys and semimetals, every crystal of over 24 atoms, and those with Pr, Nd or a noble gas.", "properties": {"valence offset": {"bar": "missed, with a mean error in a change of 0.92 eV, against a bar of 0.35 and 1.76 for predicting no change", "least_change_taken_as_resolved": "0.95 eV"}, "conduction offset": {"bar": "missed, with a mean error in a change of 0.70 eV, against a bar of 0.35 and 1.42 for predicting no change", "least_change_taken_as_resolved": "0.95 eV"}}}, "warnings": ["Nothing tests how far the two crystals would react in time, or whether this interface could be grown. Other faces, endings or oxygen contents can give very different values."], "caution": "Some of these results are doubtful; see the notes after them.", "substrate": {"formula": "AgYTe2", "space_group": "P-42_1m", "lattice_lengths_A": [7.124, 7.124, 4.634], "face": "(001)", "cells_in_the_ending": 1, "outer_planes_before_relaxing": "Te₂, Y at 0.4 Å, Ag₂ at 1.3 Å, Y at 2.3 Å", "on_the_relaxed_bare_face": "each element's outermost atom lies at a depth of 0.0 Å for Te, 0.9 Å for Y and 1.4 Å for Ag", "hse06_gap_eV": 1.44, "r2scan_rvv10_gap_without_spin_orbit_coupling_eV": 1.08, "spin_orbit_coupling_included": true, "bare_ionisation_energy_eV": 5.09, "bare_electron_affinity_eV": 3.65}, "film": {"formula": "SrMg2N2", "space_group": "P-3m1", "lattice_lengths_A": [3.603, 3.603, 6.334], "face": "(10-11)", "cells_in_the_ending": 1, "outer_planes_before_relaxing": "Mg, SrN₂ at 0.8 Å, Mg at 1.7 Å, Mg at 2.8 Å", "on_the_relaxed_bare_face": "each element's outermost atom lies at a depth of 0.0 Å for Mg, 0.5 Å for Sr and 0.5 Å for N", "note": "The lattice lengths are the unstrained crystal's, and the bare levels the strained film's.", "hse06_gap_eV": 2.95, "r2scan_rvv10_gap_without_spin_orbit_coupling_eV": 2.42, "spin_orbit_coupling_included": true, "bare_ionisation_energy_eV": 3.56, "bare_electron_affinity_eV": 0.61}, "fit": "4 cells of SrMg₂N₂(10-11) on 2 of AgYTe₂(001), with [1-210] along [100], in 101.5 Å² and 220 atoms; the film is strained by +0.9% and −1.1% in the plane and +0.3% along its normal", "values": {"valence_offset_eV": 0.25, "conduction_offset_eV": 1.76, "work_of_separation_J_per_m2": 0.65, "shortest_distance_across_A": 2.12, "interface_dipole_eV": -1.28, "alignment": "staggered (type II), with the lower conduction edge in AgYTe₂ and the higher valence edge in SrMg₂N₂"}, "standard_errors": {}, "definitions": {"valence_offset_eV": "The film's valence edge less the substrate's.", "conduction_offset_eV": "The film's conduction edge less the substrate's.", "work_of_separation_J_per_m2": "The energy to part the interface into two relaxed slabs, with the film still strained.", "shortest_distance_across_A": "The shortest distance between an atom of the substrate and one of the film.", "interface_dipole_eV": "How far joining raises the film's levels against the substrate's, from where a common vacuum level puts them."}, "search": ["the learned potential PET-MAD, with D3's dispersion, relaxed 32 placings, and has a work of separation of 0.74 J/m² for this one", "AgYTe₂ ends, before relaxing and in one cell of its face, in Te₂, Y at 0.4 Å, Ag₂ at 1.3 Å, Y at 2.3 Å", "SrMg₂N₂ ends, before relaxing and in one cell of its face, in Mg, SrN₂ at 0.8 Å, Mg at 1.7 Å, Mg at 2.8 Å"], "other_endings": [], "bonding": "shortest distance across 2.12 Å (N–Y, the film's atom first); contacts within 1.17 times their covalent radii and 0.7 Å of both atoms' shortest: N–Y 1.0 per nm² at 2.12 Å, Mg–Te 1.0 per nm² at 2.89 Å, Sr–Te 3.9 per nm² at 3.26–3.71 Å, Mg–Y 1.0 per nm² at 3.63 Å", "structure": {"cell_A": [[7.124, 0.0, 0.0], [0.0, 14.249, 0.0], [0.0, 0.0, 56.0]], "symbols": "Te Te Y Ag Ag Y Te Te Te Te Y Ag Ag Y Te Te Te Te Y Ag Ag Y Te Te Te Te Y Ag Ag Y Te Te Te Te Y Ag Ag Y Te Te Te Te Y Ag Ag Y Te Te Te Te Y Ag Ag Y Te Te Te Te Y Ag Ag Y Te Te Te Te Y Ag Ag Y Te Te Te Te Y Ag Ag Y Te Te Mg N Sr N Mg Mg N Sr N Mg Mg N Sr N Mg Mg N Sr N Mg Mg N Sr N Mg Mg N Sr N Mg Mg N Sr N Mg Mg N Sr N Mg Mg N Sr N Mg Mg N Sr N Mg Mg N Sr N Mg Mg N Sr N Mg Mg N Sr N Mg Mg N Sr N Mg Mg N Sr N Mg Mg N Sr N Mg Mg N Sr N Mg Mg N Sr N Mg Mg N Sr N Mg Mg N Sr N Mg Mg N Sr N Mg Mg N Sr N Mg Mg N Sr N Mg Mg N Sr N Mg Mg N Sr N Mg Mg N Sr N Mg Mg N Sr N Mg Mg N Sr N Mg", "substrate_atoms": 80, "positions_from_the_learned_potential_A": [[2.02, 1.55, 6.97], [5.11, 5.59, 6.97], [7.12, 3.57, 7.83], [0.0, 0.0, 8.33], [3.56, 3.57, 8.32], [3.56, 0.0, 9.13], [1.51, 5.08, 9.8], [5.61, 2.05, 9.8], [2.12, 1.44, 11.67], [5.0, 5.68, 11.67], [0.0, 3.56, 12.05], [0.0, 0.0, 12.99], [3.56, 3.56, 12.99], [3.56, 0.0, 13.93], [1.44, 5.0, 14.31], [5.68, 2.12, 14.31], [2.12, 1.44, 16.3], [5.0, 5.68, 16.3], [0.0, 3.56, 16.69], [0.0, 0.0, 17.62], [3.56, 3.56, 17.62], [3.56, 0.0, 18.56], [1.44, 5.0, 18.95], [5.68, 2.12, 18.95], [2.12, 1.44, 20.93], [5.0, 5.68, 20.93], [0.0, 3.56, 21.32], [0.0, 0.0, 22.26], [3.56, 3.56, 22.26], [3.56, 0.0, 23.19], [1.43, 5.01, 23.61], [5.66, 2.12, 23.57], [2.02, 1.53, 25.44], [4.95, 5.72, 25.7], [6.99, 3.6, 25.93], [0.02, 0.04, 26.93], [3.51, 3.56, 26.9], [3.57, 0.0, 27.35], [1.35, 4.97, 28.17], [5.55, 2.01, 28.3], [2.02, 8.68, 6.97], [5.11, 12.71, 6.97], [7.12, 10.69, 7.83], [0.0, 7.13, 8.33], [3.56, 10.69, 8.32], [3.56, 7.13, 9.13], [1.51, 12.2, 9.8], [5.61, 9.18, 9.8], [2.12, 8.57, 11.67], [5.0, 12.81, 11.67], [0.0, 10.69, 12.05], [0.0, 7.12, 12.99], [3.56, 10.69, 12.99], [3.56, 7.12, 13.93], [1.44, 12.13, 14.31], [5.68, 9.24, 14.31], [2.12, 8.57, 16.3], [5.0, 12.81, 16.3], [0.0, 10.69, 16.69], [0.0, 7.12, 17.62], [3.56, 10.69, 17.62], [3.56, 7.12, 18.56], [1.44, 12.13, 18.95], [5.68, 9.24, 18.95], [2.12, 8.57, 20.93], [5.0, 12.81, 20.93], [0.0, 10.69, 21.32], [0.0, 7.12, 22.26], [3.56, 10.69, 22.26], [3.56, 7.12, 23.19], [1.47, 12.13, 23.57], [5.69, 9.23, 23.6], [2.23, 8.51, 25.72], [5.15, 12.76, 25.44], [0.15, 10.61, 25.91], [7.11, 7.19, 26.95], [3.62, 10.73, 26.83], [3.64, 7.09, 28.2], [1.58, 12.22, 28.2], [5.75, 9.39, 28.21], [0.2, 0.56, 49.03], [5.55, 1.51, 48.52], [0.21, 3.73, 48.57], [0.2, 12.82, 48.12], [5.55, 13.76, 47.43], [5.55, 2.01, 46.44], [0.21, 2.96, 45.74], [0.21, 12.12, 45.56], [5.55, 14.24, 45.38], [0.21, 0.95, 44.73], [0.21, 3.37, 43.61], [5.55, 4.35, 42.91], [5.55, 13.54, 42.77], [0.21, 1.37, 42.62], [5.55, 2.34, 41.92], [5.55, 4.76, 40.8], [5.55, 12.86, 40.11], [0.21, 0.69, 39.96], [5.55, 2.76, 39.81], [0.21, 3.73, 39.12], [5.55, 13.28, 37.99], [0.21, 0.0, 37.3], [5.55, 2.08, 37.15], [0.21, 4.15, 37.0], [0.21, 12.25, 36.31], [0.21, 0.41, 35.17], [5.56, 1.39, 34.55], [0.22, 3.48, 34.34], [0.21, 12.66, 34.2], [5.55, 13.55, 33.44], [5.63, 1.82, 32.5], [0.25, 2.79, 31.8], [0.11, 11.73, 31.17], [5.6, 14.07, 31.4], [0.24, 0.77, 30.77], [1.98, 7.68, 49.03], [0.2, 8.63, 48.52], [1.99, 10.85, 48.57], [1.99, 5.7, 48.12], [0.2, 6.63, 47.43], [0.2, 9.13, 46.44], [1.99, 10.09, 45.74], [1.99, 5.0, 45.56], [0.21, 7.11, 45.38], [1.99, 8.08, 44.73], [1.99, 10.5, 43.61], [0.21, 11.47, 42.91], [0.21, 6.42, 42.77], [1.99, 8.49, 42.62], [0.21, 9.47, 41.92], [0.21, 11.89, 40.8], [0.21, 5.74, 40.11], [1.99, 7.81, 39.96], [0.21, 9.88, 39.81], [1.99, 10.86, 39.12], [0.21, 6.15, 37.99], [1.99, 7.13, 37.3], [0.21, 9.2, 37.15], [1.99, 11.27, 37.0], [1.99, 5.12, 36.31], [1.91, 7.56, 35.17], [0.19, 8.57, 34.6], [1.95, 10.67, 34.34], [1.98, 5.54, 34.15], [0.15, 6.39, 33.39], [0.13, 8.93, 32.55], [1.92, 9.88, 31.81], [2.08, 4.71, 31.29], [0.13, 7.03, 31.44], [1.8, 8.03, 30.75], [3.76, 0.56, 49.03], [1.98, 1.51, 48.52], [3.77, 3.73, 48.57], [3.77, 12.82, 48.12], [1.98, 13.76, 47.43], [1.99, 2.01, 46.44], [3.77, 2.96, 45.74], [3.77, 12.12, 45.56], [1.99, 14.24, 45.38], [3.77, 0.95, 44.73], [3.77, 3.37, 43.61], [1.99, 4.35, 42.91], [1.99, 13.54, 42.77], [3.77, 1.37, 42.62], [1.99, 2.34, 41.92], [1.99, 4.76, 40.8], [1.99, 12.86, 40.11], [3.77, 0.69, 39.96], [1.99, 2.76, 39.81], [3.77, 3.73, 39.12], [1.99, 13.28, 37.99], [3.77, 0.0, 37.3], [1.99, 2.08, 37.15], [3.77, 4.15, 37.0], [3.77, 12.25, 36.31], [3.77, 0.4, 35.16], [2.0, 1.4, 34.53], [3.82, 3.44, 34.32], [3.76, 12.66, 34.2], [1.98, 13.59, 33.42], [2.02, 1.83, 32.45], [3.85, 2.8, 31.81], [3.68, 11.88, 31.15], [2.06, 14.17, 31.38], [3.86, 0.86, 30.87], [5.55, 7.68, 49.03], [3.77, 8.63, 48.52], [5.55, 10.85, 48.57], [5.55, 5.7, 48.12], [3.77, 6.63, 47.43], [3.77, 9.13, 46.44], [5.55, 10.09, 45.74], [5.55, 5.0, 45.56], [3.77, 7.11, 45.38], [5.55, 8.08, 44.73], [5.55, 10.5, 43.61], [3.77, 11.47, 42.91], [3.77, 6.42, 42.77], [5.55, 8.49, 42.62], [3.77, 9.47, 41.92], [3.77, 11.89, 40.8], [3.77, 5.74, 40.11], [5.55, 7.81, 39.96], [3.77, 9.88, 39.81], [5.55, 10.86, 39.12], [3.77, 6.15, 37.99], [5.55, 7.13, 37.3], [3.77, 9.2, 37.15], [5.55, 11.27, 37.0], [5.55, 5.12, 36.31], [5.6, 7.56, 35.2], [3.75, 8.42, 34.48], [5.53, 10.65, 34.35], [5.56, 5.56, 34.25], [3.79, 6.43, 33.72], [3.71, 9.05, 32.47], [5.49, 9.9, 31.86], [5.74, 4.44, 30.86], [3.67, 7.11, 30.37], [5.57, 8.04, 30.72]], "relaxed_positions_A": [[2.02, 1.55, 6.97], [5.11, 5.59, 6.97], [7.12, 3.57, 7.83], [0.0, 0.0, 8.33], [3.56, 3.57, 8.32], [3.56, 0.0, 9.13], [1.51, 5.08, 9.8], [5.61, 2.05, 9.8], [2.12, 1.44, 11.67], [5.0, 5.68, 11.67], [0.0, 3.56, 12.05], [0.0, 0.0, 12.99], [3.56, 3.56, 12.99], [3.56, 0.0, 13.93], [1.44, 5.0, 14.31], [5.68, 2.12, 14.31], [2.12, 1.44, 16.3], [5.0, 5.68, 16.3], [0.0, 3.56, 16.69], [0.0, 0.0, 17.62], [3.56, 3.56, 17.62], [3.56, 0.0, 18.56], [1.44, 5.0, 18.95], [5.68, 2.12, 18.95], [2.12, 1.44, 20.93], [5.0, 5.68, 20.93], [0.0, 3.56, 21.32], [0.0, 0.0, 22.26], [3.56, 3.56, 22.26], [3.56, 0.0, 23.19], [1.42, 5.01, 23.6], [5.66, 2.12, 23.56], [2.03, 1.51, 25.44], [4.95, 5.69, 25.65], [6.99, 3.59, 25.97], [0.01, 0.04, 26.88], [3.51, 3.57, 26.9], [3.55, 0.0, 27.4], [1.34, 4.98, 28.16], [5.55, 2.03, 28.28], [2.02, 8.68, 6.97], [5.11, 12.71, 6.97], [7.12, 10.69, 7.83], [0.0, 7.13, 8.33], [3.56, 10.69, 8.32], [3.56, 7.13, 9.13], [1.51, 12.2, 9.8], [5.61, 9.18, 9.8], [2.12, 8.57, 11.67], [5.0, 12.81, 11.67], [0.0, 10.69, 12.05], [0.0, 7.12, 12.99], [3.56, 10.69, 12.99], [3.56, 7.12, 13.93], [1.44, 12.13, 14.31], [5.68, 9.24, 14.31], [2.12, 8.57, 16.3], [5.0, 12.81, 16.3], [0.0, 10.69, 16.69], [0.0, 7.12, 17.62], [3.56, 10.69, 17.62], [3.56, 7.12, 18.56], [1.44, 12.13, 18.95], [5.68, 9.24, 18.95], [2.12, 8.57, 20.93], [5.0, 12.81, 20.93], [0.0, 10.69, 21.32], [0.0, 7.12, 22.26], [3.56, 10.69, 22.26], [3.56, 7.12, 23.19], [1.47, 12.13, 23.56], [5.7, 9.24, 23.59], [2.2, 8.52, 25.68], [5.12, 12.77, 25.46], [0.14, 10.62, 25.94], [7.09, 7.18, 26.92], [3.59, 10.71, 26.85], [3.63, 7.08, 28.18], [1.56, 12.22, 28.2], [5.75, 9.37, 28.16], [0.2, 0.56, 49.05], [5.54, 1.51, 48.53], [0.21, 3.73, 48.59], [0.2, 12.83, 48.14], [5.54, 13.76, 47.44], [5.55, 2.01, 46.46], [0.2, 2.96, 45.76], [0.2, 12.12, 45.57], [5.55, 14.24, 45.39], [0.2, 0.95, 44.75], [0.2, 3.37, 43.63], [5.55, 4.35, 42.93], [5.55, 13.54, 42.78], [0.2, 1.37, 42.64], [5.55, 2.34, 41.94], [5.55, 4.76, 40.82], [5.55, 12.86, 40.12], [0.2, 0.69, 39.98], [5.55, 2.76, 39.83], [0.2, 3.73, 39.13], [5.55, 13.28, 38.01], [0.2, 0.0, 37.32], [5.55, 2.08, 37.17], [0.2, 4.15, 37.02], [0.2, 12.25, 36.33], [0.21, 0.41, 35.19], [5.56, 1.38, 34.56], [0.22, 3.5, 34.36], [0.21, 12.65, 34.2], [5.55, 13.57, 33.47], [5.63, 1.83, 32.52], [0.25, 2.79, 31.81], [0.11, 11.77, 31.22], [5.59, 14.09, 31.42], [0.24, 0.8, 30.82], [1.98, 7.69, 49.05], [0.2, 8.63, 48.53], [1.99, 10.86, 48.59], [1.98, 5.7, 48.14], [0.2, 6.64, 47.44], [0.2, 9.14, 46.46], [1.98, 10.09, 45.76], [1.98, 5.0, 45.57], [0.2, 7.11, 45.39], [1.98, 8.08, 44.75], [1.98, 10.5, 43.63], [0.2, 11.47, 42.93], [0.2, 6.42, 42.78], [1.98, 8.49, 42.64], [0.2, 9.47, 41.94], [0.2, 11.89, 40.82], [0.2, 5.74, 40.12], [1.98, 7.81, 39.98], [0.2, 9.89, 39.83], [1.98, 10.86, 39.13], [0.2, 6.16, 38.01], [1.98, 7.13, 37.32], [0.2, 9.2, 37.17], [1.98, 11.28, 37.02], [1.98, 5.13, 36.33], [1.92, 7.56, 35.19], [0.19, 8.56, 34.59], [1.94, 10.67, 34.36], [1.98, 5.53, 34.16], [0.15, 6.42, 33.42], [0.13, 8.94, 32.56], [1.92, 9.89, 31.83], [2.07, 4.72, 31.32], [0.13, 7.05, 31.44], [1.81, 8.04, 30.77], [3.76, 0.56, 49.05], [1.98, 1.51, 48.53], [3.77, 3.73, 48.59], [3.76, 12.83, 48.14], [1.98, 13.76, 47.44], [1.98, 2.01, 46.46], [3.76, 2.96, 45.76], [3.77, 12.12, 45.57], [1.98, 14.24, 45.39], [3.76, 0.95, 44.75], [3.77, 3.37, 43.63], [1.98, 4.35, 42.93], [1.98, 13.54, 42.78], [3.77, 1.37, 42.64], [1.98, 2.34, 41.94], [1.98, 4.76, 40.82], [1.98, 12.86, 40.12], [3.77, 0.69, 39.98], [1.98, 2.76, 39.83], [3.77, 3.73, 39.13], [1.98, 13.28, 38.01], [3.77, 0.0, 37.32], [1.98, 2.08, 37.17], [3.77, 4.15, 37.02], [3.77, 12.25, 36.33], [3.77, 0.41, 35.19], [1.99, 1.39, 34.54], [3.81, 3.45, 34.34], [3.75, 12.65, 34.19], [1.98, 13.61, 33.45], [2.02, 1.85, 32.47], [3.84, 2.82, 31.82], [3.68, 11.9, 31.23], [2.06, 14.19, 31.39], [3.86, 0.87, 30.91], [5.54, 7.69, 49.05], [3.76, 8.63, 48.53], [5.55, 10.86, 48.59], [5.54, 5.7, 48.14], [3.76, 6.64, 47.44], [3.76, 9.14, 46.46], [5.55, 10.09, 45.76], [5.55, 5.0, 45.57], [3.77, 7.11, 45.39], [5.55, 8.08, 44.75], [5.55, 10.5, 43.63], [3.77, 11.47, 42.93], [3.77, 6.42, 42.78], [5.55, 8.49, 42.64], [3.77, 9.47, 41.94], [3.77, 11.89, 40.82], [3.77, 5.74, 40.12], [5.55, 7.81, 39.98], [3.77, 9.89, 39.83], [5.55, 10.86, 39.13], [3.77, 6.16, 38.01], [5.55, 7.13, 37.32], [3.77, 9.2, 37.17], [5.55, 11.28, 37.02], [5.55, 5.13, 36.33], [5.6, 7.56, 35.22], [3.75, 8.42, 34.5], [5.53, 10.66, 34.37], [5.56, 5.54, 34.25], [3.79, 6.42, 33.76], [3.72, 9.06, 32.51], [5.49, 9.91, 31.87], [5.72, 4.47, 30.92], [3.67, 7.11, 30.3], [5.57, 8.06, 30.73]], "largest_force_eV_per_A": 0.041}, "notes_on_the_results": {"warnings": ["The crystals have begun to react or mix, and the values include that. These atoms have lost at least half of their shortest bonds to their own crystal, and are bonded to the other: 1 N of SrMg₂N₂ (from Mg to Y)."]}, "run_times": ["structure search with the learned potential PET-MAD and D3 (220 atoms): 322 s on 16 vCPUs (AMD EPYC).", "r²SCAN+rVV10 potentials and edges of a bulk crystal in our DFT code, 2 runs (5 to 8 atoms): 6 s each on 16 vCPUs (AMD EPYC).", "HSE06 band edges of a bulk crystal in our DFT code, 2 runs (5 to 8 atoms): 9 to 19 s each on 16 vCPUs (AMD EPYC, Intel Xeon).", "r²SCAN+rVV10 relaxation of a slab in our DFT code, 3 runs (80 to 220 atoms): 94 to 2,224 s each on 16 vCPUs (Intel Xeon).", "r²SCAN+rVV10 single point of a slab in our DFT code, 3 runs (80 to 220 atoms): 118 to 1,634 s each on 16 vCPUs (Intel Xeon)."]}